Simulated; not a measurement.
{"formula": "UPoO", "space_group": "P4/nmm", "property": "magnetic ordering temperature, exchange couplings and magnons", "method": {"name": "r²SCAN linear response, with a classical Monte Carlo", "program": "The DFT code and UppASD 6.0.2", "known_error": "Our tests had too few crystals with such spins to give its error, but a weak ferromagnet's temperature can be over ten times too high."}, "notes": ["These values belong to the calculated collinear order, which may well not be the real one, and another order would have others.", "The spins are turned slightly, with all the electrons free to relax, and the energy is mapped on E = −Σ J e·e over pairs of unit vectors, so a positive J favours parallel spins.", "The response is on a k-mesh of 1,014 points, with 72 empty bands and a smearing of 0.1 eV.", "The Curie–Weiss temperature is much rougher than an ordering temperature, and can have the wrong sign where couplings compete.", "The remaining notes are on the crystal's structure and ground state.", "Nearly all the compounds of Po from which the hull is built are copies of like elements' compounds, so a missing competing phase is likelier than usual.", "A partly filled 5f shell has several states in r²SCAN, and a calculation can end in one that is up to 0.1 eV per atom above the lowest, with another gap and another ranking of the magnetic orders. In our tests, r²SCAN's volumes for metals with moments on uranium ran from 4% too small to 7% too large.", "DFT can miss strong correlation in the 5f bands of uranium, so the real states at the Fermi level may be quite different.", "Without a U, r²SCAN+rVV10 can turn an insulating oxide or halide with moments into a metal.", "r²SCAN+rVV10 can give a metal moments that are too large, or that the real one lacks, and can choose the wrong order."], "caution": "Some of these results are doubtful; see the notes after them.", "structure": {"origin_choice": 2, "cell": {"a": 3.986, "c": 8.846}, "sites": [["U", "2c", 0.25, 0.25, 0.1391], ["Po", "2c", 0.25, 0.25, 0.6641], ["O", "2a", 0.75, 0.25, 0]], "relaxed_in": "r²SCAN+rVV10", "starting_structure": "a guess, made by putting other elements into another crystal's structure, with its cell estimated from like compounds, by learned potentials and a fit to DFT's volumes"}, "values": {"curie_temperature_K": null}, "ground_state": {"method": "r²SCAN+rVV10", "program": "dft", "energy_above_hull_meV_per_atom": 0, "magnetic_order": "ferromagnetic", "kind_of_order_is_decided_in_this_method": false}, "notes_on_the_results": {"notes": ["Because of the f moments of U, none of the figures below is given as a value.", "An oxide or a halide without a gap is often a false metal, whose couplings can be far from the real crystal's.", "In this calculation it is a metal. Its spins are U 2.02 μB, with what they induce around them. Spin–orbit coupling is left out, and the functional describes the f moments of U badly, so what follows may be far from the truth.", "The chief couplings in meV, each with the first atom's number of such neighbours: U–U +2.27 (4 at 3.74 Å), +4.96 (4 at 3.99 Å), +0.66 (4 at 5.64 Å), +0.27 (8 at 6.77 Å), +0.38 (4 at 6.98 Å), +0.15 (8 at 8.91 Å).", "All of one atom's couplings add up to: U +37.6 meV. The model fades them out between 7 and 14 Å, and each sum is of the faded ones, though the chief couplings are given whole.", "In the model this order is stable against every small turn, so no spiral, canting or other order lies lower.", "In a classical Monte Carlo (UppASD) it orders at 112 K, against 145 K in mean field. The Curie–Weiss temperature is +145 K.", "Magnons, by UppASD's linear spin-wave theory without anisotropy: their band is 54 meV wide, and the stiffness D of ħω = Dq² is 122 meV Å², the geometric mean of three principal values that run from 53 to 180. That is an exchange stiffness A of 1.4 pJ/m. The higher magnons would be broadened by the electrons' spin flips.", "The remaining notes are on the crystal's structure and ground state.", "The ground state's moments on uranium are the spins alone, without the orbital moments that spin–orbit coupling brings. The real moments on uranium, and their order, may be quite different, and in many such metals they vanish.", "The magnetic order is undecided, since the lowest states are too close to rank with confidence.", "Spin–orbit coupling takes the ground state's density of states at the Fermi level from 0.21 to 1.06 per eV per atom. So large a change may come from a sharp peak, and is then unreliable."]}, "run_times": {"this_property": ["r²SCAN single point (6 atoms, 100 k-points, spin-polarised, light settings): 8 s on 4 vCPUs (AMD EPYC).", "r²SCAN single point with exchange couplings (6 atoms, 1,014 k-points, spin-polarised): 14 min on 16 vCPUs (Intel Xeon).", "UppASD, classical Heisenberg Monte Carlo temperature scan with the model's ground state and spin waves (2 spins and 154 couplings per cell, supercells of some thousands of spins): 25 s on 16 vCPUs (AMD EPYC).", "Together these used 3.8 vCPU-hours."]}}